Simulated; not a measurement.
{"formula": "Sc2Cl3", "space_group": "C2/m", "property": "effective masses", "method": {"name": "r²SCAN+rVV10 without spin–orbit coupling or phonons, as the bare bands' conductivity masses, averaged over each edge's carriers at 300 K", "program": "The DFT code and BoltzTraP2 26.3.1", "known_error": "We have no test on bands as narrow as its holes', whose masses depend strongly on the functional, and whose real carriers often hop as small polarons, while in our tests the electrons' masses of 12 semiconductors were 8% off HSE06's."}, "notes": ["A carrier's mass is the harmonic mean over directions.", "The distance to the next band is the least at one k-point, among the states within 0.1 eV of the edge.", "Coordinates of k are in the reciprocal axes of the conventional cell."], "caution": "The crystal's structure or ground state is in some doubt; see the notes after the results.", "structure": {"cell": {"a": 15.351, "b": 3.521, "c": 9.253, "beta": 108.4}, "sites": [["Sc", "4i", 0.087, 0, 0.4607], ["Sc", "4i", 0.4163, 0, 0.2406], ["Cl", "4i", 0.141, 0, 0.9581], ["Cl", "4i", 0.2964, 0, 0.3735], ["Cl", "4i", 0.4194, 0, 0.7493]], "relaxed_in": "r²SCAN+rVV10", "starting_structure": "a guess, made by putting other elements into another crystal's structure, and relaxing or resizing it with learned potentials"}, "values": {"electron_mass_mₑ": 2.9, "electron_masses_by_direction_mₑ": {"along b": 1.6, "at 15° from c": 3.8, "at 15° from the normal to the bc plane": 6.3}, "electron_density_of_states_mass_mₑ": 4.2, "effective_density_of_conduction_states_at_300_K_per_cm3": 2.1e+20, "conduction_bottom_at": "near k = (0.08, 0.45, −0.5)", "distance_to_the_next_conduction_band_eV": 0.03, "hole_mass_mₑ": 3.8, "hole_masses_by_direction_mₑ": {"at 21° from [101]": 2.1, "along b": 3.8, "at 8° from [10−1]": 24}, "hole_density_of_states_mass_mₑ": 4.1, "effective_density_of_valence_states_at_300_K_per_cm3": 2.1e+20, "valence_top_at": "Γ", "distance_to_the_next_valence_band_eV": 0.21}, "ground_state": {"method": "r²SCAN+rVV10", "program": "dft", "energy_above_hull_meV_per_atom": 0, "magnetic_order": "none"}, "notes_on_the_results": {"notes": ["The remaining notes are on the crystal's structure and ground state.", "The crystal's relaxation moved far from the starting structure.", "At its size, the gap in r²SCAN+rVV10 is typically 20 to 40% too narrow, by our tests, and can be under half the real one."]}, "run_times": {"this_property": ["r²SCAN+rVV10 single point with band energies, 5 runs (10 atoms, 108 k-points): from 8 s (bands at 320 k-points) to 16 s (bands at 287 k-points) on 16 vCPUs (Intel Xeon), summing to 53 s.", "r²SCAN+rVV10 single point with band energies (10 atoms, 108 k-points, bands at 1 k-point): 13 s on 4 vCPUs (Intel Xeon).", "BoltzTraP2, band interpolation and Boltzmann transport (10 atoms, 6 bands, 348 irreducible k-points): 9 s on 4 vCPUs (AMD EPYC).", "Together these used 16 vCPU-minutes."]}}